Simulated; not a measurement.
{"film": "amorphous In–Ga oxide (In:Ga = 1:2)", "defect": "an oxygen vacancy", "series": "Oxygen vacancies in amorphous In–Ga oxide (In:Ga = 1:2), from site to site", "method": "Plane-wave PAW DFT in our DFT code, at the one k-point (¼, ¼, ¼) and at the film's own fixed lattice. r²SCAN found the structures, with the middle of a smooth cutoff at 330 eV in the searches and then at 540 eV. HSE06, DD-PBE0 and HISS are single points at those structures, at 510 eV. DD-PBE0 has 1/ε∞ = 0.284 of exact exchange, by the film's calculated ε∞, and HISS is a double range-separated hybrid. An even number of electrons was relaxed without spin, and then tested for a lower magnetic state in r²SCAN, but in the hybrids only at saddles with a narrow gap. \"HSE06, relaxed\" is no single point, but has each structure converged again in HSE06. At each charge DFT relaxed starting structures about the site, and for a full shell that stayed there a learned potential proposed more. The lowest form at the site was taken, which needn't be the lowest in the cell. Where hops were searched, it then settled, step by step, into any lower minimum that it reaches with its electrons kept, either over less than 0.2 eV or, if that minimum is no hop away, by a way no higher than its lowest hop. Values are for the settled form unless they say otherwise. A vacancy lies at that O site of the perfect film which is left over when all O are matched to those by the least movement, so it can move while trapped electrons stay on some of the same metals. An ionised one often settles at another site, and its main level then includes that move. Annealing, which wasn't done, would let an ionised one find lower sites and the glass close up further about it, and so raise its levels. A hop moves an O or H by over 1.5 Å to another site, or changes what an H is bonded to. It keeps any trapped electrons at every minimum and saddle on its way, and in r²SCAN has a barrier back of at least 0.15 eV. Its barrier is r²SCAN's highest saddle over the start, with no zero-point energy or correction for images. Where it has several, those within 0.1 eV of that one were tested too, and some lower ones, as where its prefactor is large. Its rate adds the waiting time over any of them that lengthens the wait by a quarter or more in some method. An untested one may still be the slowest. A rate is along that one way, and counts no time in any minimum but the start. A hop's end may fall further. A single hop may be undone, so these aren't the activation energies of diffusion. Climbing-image nudged elastic bands (NEBs) ran towards the likeliest neighbouring minima. A saddle was sought at each hump, and any that converged was relaxed down both sides, until saddles, or NEBs with no hump, joined the two ends, or a few rounds had run. The lowest hops found are given, with each sort of end in turn. Rates are from harmonic transition-state theory with quantum modes and no thermal expansion, times Skodje and Truhlar's tunnelling factor for a parabolic barrier. A prefactor is one saddle's rate divided by exp(−barrier/kT), so it includes the zero-point energy, which the barrier leaves out. Every method's rate has r²SCAN's prefactor, in which any other mode within 15 cm⁻¹ of zero counts as 15. The modes are the whole cell's, at the lower cutoff. Structures and charges are r²SCAN's. In, Ga and Zn count as bonded to O within 2.65, 2.35 and 2.5 Å, and to H within 2.45, 2.2 and 2.25. A bond to O is broken or made if it passes that by 0.15 Å on both sides. Coordinates are in Å from the O, the vacant site, the H or the middle of two H.", "film's_making": "The film is modelled by 8 cubic, periodic and stoichiometric cells of 180 atoms, with no surface and no hydrogen of their own. A learned potential cooled each from a melt, at 10 K/ps from 1,900 to 700 K, at no pressure. r²SCAN relaxed the cells to zero pressure, though a cube keeps a shear stress of about 1 GPa, and aged them: it put a vacancy (neutral, and +2) or a proton at each O, or a hydride beside each metal atom, relaxed, undid that and relaxed again, and kept any form that was over 0.04 eV lower with no O–O or metal–metal bond. A wider search can still find lower ones. A sputtered or ALD film isn't made so, and its structure may differ.", "known_errors": "At 34 sites r²SCAN's search was repeated with twice the effort and another seed. Of their 50 lowest barriers, 37 stayed within 0.05 eV. The rest moved by a median of 24%, and three several-fold, mostly as the defect began in another form. At the full cutoff and with opposite finite differences, 12 hops' r²SCAN prefactors moved by 0.08 of a decade (root mean square; 20%), but the harmonic approximation itself wasn't tested. Converged again in cells eight times as large, in r²SCAN at the lower cutoff, 61 barriers moved by 0.10 eV (root mean square; 12% of their mean), and most where the defect rearranges the film widely. Nine more had saddles whose filled level lay over r²SCAN's conduction edge or within 0.3 eV of it, and at least four of those ionised. Even with their electrons kept at the defect, the nine fell by 25% on average (17% in HSE06 at those structures), and two by over 75%. At the same structures, 31 r²SCAN barriers differed in VASP by 0.05 eV (root mean square; 6%). Against the RPA at the same structures, 36 barriers of defects with H were on average 12% lower in r²SCAN, and 7 to 8% in HSE06 and DD-PBE0, while HISS's scattered by 12%. For 24 of bare vacancies, the root mean square difference was 5% in HSE06 and DD-PBE0, 10% in r²SCAN and 14% in HISS. ", "lab_check": "We found no measured barrier or rate that is known to be this defect's, so these values are unchecked. Models of films' anneals and transistors' drift that were built on like calculations have missed their tests against measurements.", "cell": {"atoms": "In24 Ga48 O108", "side_Å": 13.1, "film's_density_g/cm³": 5.82}, "site": "cell 4, site 116 (InGa2), an O that was chosen at random, apart from its cell's others", "charges": [{"charge": "+2", "start": {"vacant_O_site_in_the_perfect_film": {"its_metals_(and_how_many_O_each_has)": "Ga at 1.84 Å (4 O), Ga at 1.99 Å (5 O), In at 2.09 Å (5 O)", "Bader_charge_e": -1.31, "electron's_potential_energy_over_the_mean_at_O_eV": -0.02}}, "search": "13 relaxations at neighbouring places, 32 NEBs and 30 saddles", "hops": [{"hop": "the vacancy moves", "saddles_on_the_way": 3, "film's_change": {"furthest_move": "O by 2.23 Å", "move_over_0.5_Å": "9 O and 3 Ga", "bonds_broken": "3 In–O and 5 Ga–O", "bonds_made": "4 In–O and 1 Ga–O"}, "saddle": {"its_unstable_mode_moves_most": "O", "moving_O's_metals": "Ga at 1.77 Å (4 O), Ga at 1.77 Å (4 O)", "atoms_within_3.5_Å_of_the_moving_O_xyz": "O 0.00 0.00 0.00; Ga 0.54 1.62 -0.45; Ga -0.67 -0.98 1.32; O 1.73 -1.97 -0.73; O 1.65 1.26 -1.96; O -1.23 -2.54 0.54; In 2.43 -0.83 1.33; O 0.77 -1.94 2.15; Ga 2.29 -0.57 -1.91; O -0.39 3.10 -0.02; O 2.00 2.36 0.60; In -0.14 -2.87 -1.45; O -1.65 -0.54 2.79; O 3.35 0.17 -0.40", "imaginary_wavenumber_cm⁻¹": 125}, "end": {"metals_about_the_emptied_site": "In2Ga2"}, "end_over_the_start_eV": {"r²SCAN": -0.16, "HSE06": -0.14, "DD-PBE0": -0.15, "HISS": -0.25, "HSE06, relaxed": -0.13}, "barrier_eV": {"r²SCAN": 0.52, "HSE06": 0.48, "DD-PBE0": 0.46, "HISS": 0.33, "HSE06, relaxed": 0.49}, "barrier's_range_across_methods": {"eV": 0.19, "percent_of_their_mean": 41}, "zero-point_change_eV": 0.02, "rates": {"100 °C": {"prefactor_THz": 2.8, "log10_of_the_rate_per_second": {"r²SCAN": 5.5, "HSE06": 6.0, "DD-PBE0": 6.3, "HISS": 8.0, "HSE06, relaxed": 5.8}, "range_in_decades": 2.5}, "250 °C": {"prefactor_THz": 3.7, "log10_of_the_rate_per_second": {"r²SCAN": 7.6, "HSE06": 7.9, "DD-PBE0": 8.2, "HISS": 9.4, "HSE06, relaxed": 7.8}, "range_in_decades": 1.8}, "400 °C": {"prefactor_THz": 4.2, "log10_of_the_rate_per_second": {"r²SCAN": 8.7, "HSE06": 9.0, "DD-PBE0": 9.2, "HISS": 10.1, "HSE06, relaxed": 8.9}, "range_in_decades": 1.4}}}, {"hop": "the vacancy moves", "saddles_on_the_way": 1, "film's_change": {"furthest_move": "O by 2.31 Å", "move_over_0.5_Å": "5 O and 1 Ga", "bonds_broken": "2 In–O and 2 Ga–O", "bonds_made": "2 In–O and 1 Ga–O"}, "saddle": {"its_unstable_mode_moves_most": "O", "moving_O's_metals": "In at 1.94 Å (4 O), In at 1.97 Å (5 O)", "atoms_within_3.5_Å_of_the_moving_O_xyz": "O 0.00 0.00 0.00; In -1.37 1.05 -0.88; In 0.47 -1.77 0.75; O 2.07 0.55 -1.56; Ga 1.43 -1.04 -2.29; O 2.35 -0.85 1.47; O -0.75 -1.28 2.55; Ga 2.92 0.51 0.21; O -0.03 2.65 -1.48; O 1.55 -2.42 -1.01; O 2.11 2.26 0.39; O -3.06 -0.71 0.94; O -1.58 0.54 -2.89; Ga 1.19 2.65 1.93; Ga 1.56 2.17 -2.25", "imaginary_wavenumber_cm⁻¹": 126}, "end": {"metals_about_the_emptied_site": "In3Ga"}, "end_over_the_start_eV": {"r²SCAN": -0.34, "HSE06": -0.27, "DD-PBE0": -0.25, "HISS": -0.2, "HSE06, relaxed": -0.26}, "barrier_eV": {"r²SCAN": 0.58, "HSE06": 0.56, "DD-PBE0": 0.56, "HISS": 0.52, "HSE06, relaxed": 0.56}, "barrier's_range_across_methods": {"eV": 0.06, "percent_of_their_mean": 11}, "zero-point_change_eV": 0.0, "rates": {"100 °C": {"prefactor_THz": 7.1, "log10_of_the_rate_per_second": {"r²SCAN": 5.0, "HSE06": 5.3, "DD-PBE0": 5.4, "HISS": 5.8, "HSE06, relaxed": 5.3}, "range_in_decades": 0.9}, "250 °C": {"prefactor_THz": 7.7, "log10_of_the_rate_per_second": {"r²SCAN": 7.3, "HSE06": 7.5, "DD-PBE0": 7.5, "HISS": 7.9, "HSE06, relaxed": 7.5}, "range_in_decades": 0.6}, "400 °C": {"prefactor_THz": 7.9, "log10_of_the_rate_per_second": {"r²SCAN": 8.5, "HSE06": 8.7, "DD-PBE0": 8.7, "HISS": 9.0, "HSE06, relaxed": 8.7}, "range_in_decades": 0.5}}}, {"hop": "the vacancy moves", "saddles_on_the_way": 5, "at_the_highest": "a rearrangement on the way", "film's_change": {"furthest_move": "O by 1.62 Å", "move_over_0.5_Å": "10 O, 3 Ga and 1 In", "bonds_broken": "6 In–O and 5 Ga–O", "bonds_made": "6 In–O and 3 Ga–O"}, "saddle": {"its_unstable_mode_moves_most": "O", "moving_O's_metals": "Ga at 1.82 Å (4 O), In at 2.05 Å (5 O)", "atoms_within_3.5_Å_of_the_moving_O_xyz": "O 0.00 0.00 0.00; Ga 0.55 1.43 1.00; In 1.16 -0.86 -1.45; O -0.12 0.74 2.55; Ga -0.05 -1.08 2.47; O -0.01 2.86 0.01; O 0.25 0.64 -2.79; In -0.93 2.07 -1.78; O 3.05 -0.44 -0.69; O 2.38 1.61 1.41; O -1.85 -2.65 -0.30; O 1.52 -1.93 2.14; O -2.72 0.90 -1.58; In -2.67 -1.21 -1.55; O 1.12 -2.95 -1.19; O -1.02 -1.80 -2.72", "imaginary_wavenumber_cm⁻¹": 114}, "end": {"metals_about_the_emptied_site": "In3Ga"}, "end_over_the_start_eV": {"r²SCAN": -0.11, "HSE06": -0.23, "DD-PBE0": -0.27, "HISS": -0.46, "HSE06, relaxed": -0.21}, "barrier_eV": {"r²SCAN": 0.7, "HSE06": 0.6, "DD-PBE0": 0.55, "HISS": 0.35, "HSE06, relaxed": 0.6}, "barrier's_range_across_methods": {"eV": 0.35, "percent_of_their_mean": 62}, "zero-point_change_eV": 0.05, "other_saddles_that_slow_it": [{"over_r²SCAN's_highest_eV": {"r²SCAN": -0.2, "HSE06": -0.24, "DD-PBE0": -0.24, "HISS": -0.26}, "imaginary_wavenumber_cm⁻¹": 78, "zero-point_change_eV": 0.08, "prefactor_THz": {"100 °C": 0.25, "250 °C": 0.4, "400 °C": 0.49}}], "rates": {"100 °C": {"prefactor_THz": 4.3, "log10_of_the_rate_per_second": {"r²SCAN": 3.1, "HSE06": 4.5, "DD-PBE0": 5.2, "HISS": 7.9, "HSE06, relaxed": 4.5}, "range_in_decades": 4.8}, "250 °C": {"prefactor_THz": 6.6, "log10_of_the_rate_per_second": {"r²SCAN": 6.0, "HSE06": 7.0, "DD-PBE0": 7.5, "HISS": 9.4, "HSE06, relaxed": 7.0}, "range_in_decades": 3.4}, "400 °C": {"prefactor_THz": 7.9, "log10_of_the_rate_per_second": {"r²SCAN": 7.4, "HSE06": 8.3, "DD-PBE0": 8.7, "HISS": 10.2, "HSE06, relaxed": 8.3}, "range_in_decades": 2.7}}, "notes": ["Its rates count the other saddle given too, while the barrier and the prefactor beside them are those of r²SCAN's highest alone. A height over it is from single points at both saddles, as the search left them, with spin tested only at a narrow gap. Relaxed HSE06 takes HSE06's."]}]}, {"charge": "0", "start": {"vacant_O_site_in_the_perfect_film": {"its_metals_(and_how_many_O_each_has)": "Ga at 1.84 Å (4 O), Ga at 1.99 Å (5 O), In at 2.09 Å (5 O)", "Bader_charge_e": -1.31, "electron's_potential_energy_over_the_mean_at_O_eV": -0.02}, "trapped_electrons": {"of_the_highest_filled_level": "In with 4 O has 22% (and gains 0.62 e), Ga with 3 O has 21% (and gains 0.56 e)", "closest_of_those_metals": "In–Ga at 2.70 Å, against 3.33 in the perfect film"}}, "search": "14 relaxations at neighbouring places, 18 NEBs and 17 saddles", "ionising": "It can give electrons to the conduction band. In r²SCAN the lowest such way found has its top 0.99 eV over the start. That is only an upper bound, and has no rate, since the band lies well over its true edge at this k-point. That way is lower than any hop that was found at this charge, so in r²SCAN it would probably ionise first.", "hops": [{"hop": "the vacancy moves", "saddles_on_the_way": 1, "film's_change": {"furthest_move": "O by 2.65 Å", "move_over_0.5_Å": "1 O and 1 Ga", "bonds_broken": "2 In–O", "bonds_made": "1 In–O and 1 Ga–O"}, "saddle": {"its_unstable_mode_moves_most": "O", "moving_O's_metals": "Ga at 1.87 Å (4 O), In at 2.10 Å (5 O), In at 2.25 Å (5 O)", "atoms_within_3.5_Å_of_the_moving_O_xyz": "O 0.00 0.00 0.00; Ga 0.26 0.30 1.82; In 0.76 -1.75 -0.87; In -0.79 0.95 -1.88; Ga 1.02 2.40 0.06; O -1.03 -1.36 -2.18; O -2.74 -0.53 -0.09; O 2.68 -0.83 0.02; O 1.62 1.56 1.75; O -1.29 0.57 2.73; O 0.99 -1.23 2.68; In -2.34 -1.23 1.79; O 1.84 0.34 -2.75", "imaginary_wavenumber_cm⁻¹": 188}, "end": {"trapped_electrons": {"of_the_highest_filled_level": "In with 4 O has 22% (and gains 0.67 e), Ga with 4 O has 10% (and gains 0.32 e)", "closest_of_those_metals": "In–Ga at 2.94 Å, against 3.33 in the perfect film"}, "metals_about_the_emptied_site": "In3Ga"}, "end_over_the_start_eV": {"r²SCAN": 0.14, "HSE06": 0.13, "DD-PBE0": 0.17, "HISS": 0.32, "HSE06, relaxed": 0.12}, "barrier_eV": {"r²SCAN": 1.22, "HSE06": 1.43, "DD-PBE0": 1.6, "HISS": 1.92, "HSE06, relaxed": 1.44}, "barrier's_range_across_methods": {"eV": 0.71, "percent_of_their_mean": 47}, "zero-point_change_eV": -0.07, "rates": {"100 °C": {"prefactor_THz": 130.0, "log10_of_the_rate_per_second": {"DD-PBE0": -7.4, "HISS": -11.9}, "range_in_decades": 4.4}, "250 °C": {"prefactor_THz": 100.0, "log10_of_the_rate_per_second": {"DD-PBE0": -1.4, "HISS": -4.5}, "range_in_decades": 3.2}, "400 °C": {"prefactor_THz": 89.0, "log10_of_the_rate_per_second": {"DD-PBE0": 2.0, "HISS": -0.5}, "range_in_decades": 2.5}}, "notes": ["At the saddle, in r²SCAN, HSE06 and relaxed HSE06, the highest filled level lies over the conduction edge or within 0.3 eV of it, so in a larger cell the band may take its electrons."]}]}], "note_on_the_runs": "A run of rough relaxations has up to four, with the time of all and the steps of the longest.", "run_times": ["rough r²SCAN relaxations of a search, in our DFT code, 8 runs (179 atoms): 70 to 640 s each on 8 vCPUs (AMD EPYC).", "rough r²SCAN bands, with their saddles and descents, in our DFT code, 50 runs (179 atoms): 116 to 1,707 s each on 8 vCPUs (AMD EPYC, Intel Xeon).", "r²SCAN saddle search and single point, in our DFT code, 5 runs (179 atoms): 207 to 404 s each on 8 vCPUs (AMD EPYC).", "single points in HSE06, DD-PBE0, HISS, with the search for lower states, in our DFT code, 8 runs (179 atoms): 40 to 151 s each on one H100.", "HSE06 saddle search and single point, in our DFT code, 4 runs (179 atoms): 32 to 42 s each on one H100.", "r²SCAN relaxation and single point, in our DFT code, 4 runs (179 atoms): 171 to 605 s each on 8 vCPUs (AMD EPYC, Intel Xeon).", "HSE06 relaxation and single point, in our DFT code, 4 runs (179 atoms): 23 to 27 s each on one H100.", "the whole cell's rough r²SCAN force constants, by finite differences, in our DFT code, 7 runs (179 atoms): 193 to 232 s each on one H100.", "single points in r²SCAN, HSE06, DD-PBE0, HISS, with the search for lower states, in our DFT code, 2 runs (179 atoms): 47 to 49 s each on one H100."]}